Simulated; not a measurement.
{"step": "MoCl2* → MoCl* + Cl*", "face": "Mo₃Si(110)", "method": "r²SCAN+rVV10 single points in two plane-wave PAW programs, our DFT code and VASP 6.6.1 (at 600 eV, mostly on its GW or hard potentials, with real-space projectors and from a rough start in RPBE), on a saddle and the minima on its two sides, as rev-vdW-DF2 made them from a learned potential's path. They share the slab of 72 atoms, the k-mesh and the smearing. Both values are without spin, so that they can be compared. rev-vdW-DF2 found no moment at the saddle, though r²SCAN may have a lower, magnetic state. The minima needn't be the lowest states of the reactants and products, and a star marks what is adsorbed. This tests the programs, and says nothing of the functional's own error.", "bonded": {"before": "Mo to 3 Mo and 3 Si; Cl to 1 Mo", "top": "Mo to 3 Mo and 3 Si; Cl to 1 Mo", "after": "Mo to 3 Mo and 3 Si; Cl to 1 Mo and 1 Si"}, "top_above_the_minimum_before_it_eV": {"our DFT code": 0.082, "VASP": 0.084, "difference": "0.002 eV, of values near zero"}, "top_above_the_minimum_after_it_eV": {"our DFT code": 0.164, "VASP": 0.163, "difference": "0.001 eV, 0.6% of their mean size"}, "run_times": ["r²SCAN+rVV10 single point on a slab in our DFT code, with a search for lower electronic states, 3 runs (75 atoms): 171 to 455 s each on 16 vCPUs (AMD EPYC, Intel Xeon)."]}